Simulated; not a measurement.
{"formula": "SrVF7", "space_group": "P2_1/m", "property": "band gap", "method": {"name": "HSE06, without phonons or spin–orbit coupling, but for the values that name the coupling", "program": "dft", "known_error": "We have no test on such crystals, and in our tests on other compounds of early transition metals HSE06 was usually wider than the measured gap, mostly an edge of absorption, by 0.4 to 1.0 eV."}, "notes": ["Coordinates of k are in the reciprocal axes of the conventional cell."], "structure": {"cell": {"a": 4.751, "b": 7.094, "c": 6.562, "beta": 94.73}, "sites": [["Sr", "2e", 0.0328, 0.25, 0.3232], ["V", "2e", 0.458, 0.25, 0.7851], ["F", "2e", 0.1748, 0.25, 0.9499], ["F", "2e", 0.5633, 0.25, 0.51], ["F", "2e", 0.6407, 0.25, 0.0483], ["F", "4f", 0.1886, 0.0777, 0.6483], ["F", "4f", 0.3367, 0.5409, 0.2143]], "relaxed_in": "r²SCAN", "starting_structure": "a guess, made by putting other elements into another crystal's structure, and relaxing or resizing it with learned potentials"}, "values": {"band_gap_eV": 4.23, "gap_type": "indirect", "valence_top_at": "Γ", "conduction_bottom_at": "zone-boundary point k = (0, 0, 0.5)", "least_direct_gap_eV": 4.26, "least_direct_gap_at": "Γ", "band_gap_with_spin_orbit_eV": 4.23}, "ground_state": {"method": "r²SCAN", "program": "dft", "energy_above_hull_meV_per_atom": 60, "band_gap_eV": 2.66, "magnetic_order": "none"}, "notes_on_the_results": {"notes": ["Spin–orbit coupling doesn't change the gap in r²SCAN on this structure, and so is taken not to change HSE06's."]}, "run_times": {"this_property": ["HSE06 single point with band energies (18 atoms, 40 k-points, bands at 5 k-points): 32 s on 16 vCPUs (Intel Xeon).", "r²SCAN+SOC single point with band energies (18 atoms, 40 k-points, with a search for the band edges over many further k-points): 19 s on 16 vCPUs (Intel Xeon).", "Together these used 14 vCPU-minutes.", "Of these, the runs added for a study of the band edges with spin–orbit coupling (methods run: r²SCAN+SOC) used 5.1 vCPU-minutes.", "A calculation may also rest on runs that weren't added for it."]}}